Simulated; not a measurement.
{"property": "local vibrational modes of a defect", "host": "cubic BN", "formula": "BN", "defect": "C on a site of B paired with an interstitial H", "symbol": "C_B–H_i", "charge": "+1", "space_group_of_the_host": "F-43m", "series": ["Local modes of an interstitial H paired with another defect, in cubic BN", "Local modes of C_B–H_i in cubic BN, by charge", "Local modes of C_B–H_i(+1) across hosts"], "method": "Every value is calculated by DFT, and not measured, in the plane-wave PAW program VASP 6.6.1, and is in the meta-GGA r²SCAN unless it's under another method's name. The cell has 216 sites, on the lattice of r²SCAN in our DFT code, with one mean-value k-point, a cutoff of 500 eV and the PAW files B_GW, C_GW_new, H_GW and N_GW_new. Its charge has a uniform background, and its forces no correction for that. Each run began with a rough one in PBEsol, from neutral atoms, whose mismatch in charge can set off a BRMIX warning there. The form and spin that it starts from were the lowest at this charge in HSE06, in a search of many sites, shapes and spins in our DFT code, on an earlier build, in which this charge is stable for some Fermi levels. That leaves out states whose carrier spreads into the host's bands. Such a search misses a lower form in about 4% of cases. r²SCAN relaxed that start, and moved each light atom (H#2 and C#1) by ±0.02 Å along three axes. The other force constants began as the perfect supercell's in r²SCAN, with guessed springs for new bonds. Those that a local mode needs were then calculated, by further moves along it, until at least 95% of it lay along calculated moves. That analysis is by our own code. To compare methods, r²SCAN, the screened hybrid HSE06 and the GGAs PBEsol and RPBE were each set to relax the defect in a cell of 96 sites with one k-point, and to move it there along the highest of those modes, up to three (only the highest of a degenerate set), allowing for a small change in their shape. All keep that one lattice. Each method's own would change its values. A stretch's anharmonic levels solve Schrödinger's equation on r²SCAN's curve along that mode alone. That leaves out its coupling to bends, rotation and the neighbours' own motion, which matters most for H between two atoms or in a strong hydrogen bond. There is no dispersion term, spin–orbit coupling, temperature or zero-point expansion of the lattice.", "lab_check": "For modes of H, r²SCAN passed a check against 43 measured lines, mostly stretches, in Si, Ge, III–V and II–VI compounds and oxides. Taking the anharmonic fundamental where one is given, it was 3.3% off on average and 12% at worst, and its changes between defects in one host were 15% off, with the right sign in all 61 that were over 3%. Ten of those stretches have only a harmonic value, which was 5% too high on average. With the same anharmonic shifts, HSE06 was about 4% off (mostly too high), PBEsol 6% (mostly too low) and RPBE 3%. For modes of heavier atoms, r²SCAN passed a check against 45 measured lines in semiconductors, with none in an oxide. It found no mode for one. Its harmonic values of the rest were 2.0% off on average and 9% at worst, and its changes between defects in one host were 8% off, with the right sign in 269 of the 270 that were over 3%. HSE06 was about 2% off, and PBEsol and RPBE 3 to 4% too low. Over both H and heavier atoms, 45 isotope shifts were 4.6% off. Most of the measured lines were read in abstracts, reviews and tables, and no mode in a gap of the host's bands was among them.", "known_error": "Most defects' modes in such crystals differ by under 3% between this cell and a smaller one. But among those for which the smaller was given up, as here, they differed by up to 15%, and no cell larger than this one was tried. Harder PAW files at 950 eV changed 115 defects' modes by 0.5% on average and 7% at most. Moving every atom changed three defects' by at most 0.2%. A mode near a band's edge can count as local in one cell and not in another, and one can be missed if it's weakly localised, above all in a gap, or if it lies mostly on a displaced neighbour. Under 1,000 cm⁻¹ HSE06's values, which come from its forces, are now and then rough. ", "definitions": "A local mode here lies outside the perfect crystal's phonon bands (over 1% above their top, or in a gap and 2.5% clear of them), and has at least 30% of its kinetic energy on the light atoms and their neighbours. The defect's other atoms may have modes of their own, which are given apart, and only where they were calculated and lie over 2% above the bands. The point group is that of the atoms within about 3 Å of the defect, to 0.05 Å. Modes that it makes degenerate are given as one, at their mean, since the cell's shape and its k-points can split them, and can lower the point group too. Wavenumbers are harmonic unless they're called anharmonic, and are for each element's commonest isotope. Whether a mode shows in infrared absorption or Raman scattering isn't calculated. A light atom's force constants and own wavenumbers are with every other atom held, along its three principal axes, and aren't lines of a spectrum. Its quartiles are those of the wavenumbers among which its kinetic energy along that axis is shared once all atoms move. Inside the host's bands these are rough, since they rest mostly on the perfect crystal's force constants, and are no sharp lines. A small v is a vacancy.", "notes": ["A smaller cell, of 96 sites, was tried first and given up. A light atom's bond came out 0.5% off the search's."], "structure_in_r²SCAN": {"shape": "One C lies 0.41 Å from a 4-fold site of B, with 1 H at 1.25 Å and 3 N at 1.45 Å. One H lies between the sites, with 1 N at 1.05 Å and 1 C at 1.25 Å. Those two atoms are 1.25 Å apart.", "point_group": "C3v", "atoms_Å": {"C#1": "0.000 0.000 0.000", "H#2": "-0.722 0.722 -0.722", "N#3": "-1.327 1.327 -1.327", "N#4": "0.695 -0.695 -1.063", "N#5": "-1.064 -0.695 0.695", "N#6": "0.695 1.063 0.695"}, "largest_force_left_eV/Å": 0.006}, "electrons_in_r²SCAN": {"net_spin_μB": 1, "moments_in_the_atoms'_spheres_μB": {"C#1": 0.43, "N#3": 0.22}, "least_gap_within_one_spin_at_the_k_point_eV": 2.91, "energies_of_other_net_spins_above_it_unrelaxed_with_96_sites_and_one_k_point_eV": {"3 μB": 5.74}}, "top_of_the_host's_phonon_bands_in_r²SCAN": "1312 cm⁻¹, from the force constants of a perfect cell of 216 sites. Those lack the long-range field of the longest longitudinal optical waves, which may lie higher, or in a gap. Without that field a gap among the optical bands can also close, and a mode in it then isn't listed.", "local_modes": [{"r²SCAN_wavenumber_cm⁻¹": 2668, "degeneracy": 1, "lies": "103% above the host's phonon bands", "motion": "It mainly stretches N#3–H#2.", "shares_of_its_kinetic_energy": {"H#2": 0.95, "N#3": 0.04}, "moves_for_a_longest_of_1": {"H#2": "0.58 -0.58 0.58", "N#3": "-0.03 0.03 -0.03"}, "changes_of_bonds_with_those_moves": {"H#2–N#3": 1.05, "C#1–H#2": -0.98}, "direction_of_H#2's_move": "0° from a ⟨111⟩ direction", "isotopes_in_r²SCAN": [{"change": "D in place of H at H#2", "wavenumber_cm⁻¹": 1940, "shift_cm⁻¹": -728.1, "ratio_of_H's_to_D's": 1.375}, {"change": "¹⁵N in place of ¹⁴N at N#3", "wavenumber_cm⁻¹": 2665, "shift_cm⁻¹": -3.2}], "anharmonic_in_r²SCAN": {"fundamental_cm⁻¹": "not given, as the stretch pulls on the neighbours too hard for one coordinate to describe it, which makes its harmonic value rough too", "change_in_N#3–H#2_in_Å_and_energy_in_eV": ["-0.292 2.613", "-0.146 0.406", "0.000 0.000", "0.146 0.204", "0.292 0.816", "0.439 2.377"]}, "by_method_with_96_sites_and_one_k_point_cm⁻¹": {"r²SCAN": 2735, "HSE06": 2827, "PBEsol": 2731, "RPBE": 2665}, "methods'_range_as_%_of_their_mean": 5.9}], "light_atoms_in_r²SCAN": [{"atom": "H#2", "neighbours_Å": {"N#3": 1.048, "C#1": 1.25}, "angle_between_them_°": 180, "nearest_N_O_or_F_that_it_faces": "N#5, at 2.03 Å from it and 2.87 Å from N#3, with an angle of 135° at the H", "principal_axes": [{"axis": "-0.58 0.58 -0.58", "force_constant_eV/Å²": 25.2, "own_wavenumber_cm⁻¹": 2610, "quartiles_cm⁻¹": [2670, 2670, 2670]}, {"axis": "0.43 0.82 0.38", "force_constant_eV/Å²": 4.64, "own_wavenumber_cm⁻¹": 1119, "quartiles_cm⁻¹": [1070, 1180, 1190]}, {"axis": "0.69 -0.03 -0.72", "force_constant_eV/Å²": 4.63, "own_wavenumber_cm⁻¹": 1117, "quartiles_cm⁻¹": [1070, 1180, 1190]}], "harmonic_zero_point_energy_saved_by_D_meV": 86}, {"atom": "C#1", "neighbours_Å": {"H#2": 1.25, "N#6": 1.448, "N#4": 1.448, "N#5": 1.448}, "principal_axes": [{"axis": "0.06 0.73 0.68", "force_constant_eV/Å²": 44.0, "own_wavenumber_cm⁻¹": 999, "quartiles_cm⁻¹": [620, 1100, 1180]}, {"axis": "0.81 0.36 -0.46", "force_constant_eV/Å²": 43.9, "own_wavenumber_cm⁻¹": 997, "quartiles_cm⁻¹": [620, 1100, 1180]}, {"axis": "-0.58 0.58 -0.58", "force_constant_eV/Å²": 26.3, "own_wavenumber_cm⁻¹": 772, "quartiles_cm⁻¹": [530, 630, 950]}]}], "bonds_by_method_with_96_sites_and_one_k_point_Å": {"H#2–N#3": {"r²SCAN": 1.044, "HSE06": 1.037, "PBEsol": 1.062, "RPBE": 1.058}, "H#2···N#5": {"r²SCAN": 2.031, "HSE06": 2.035, "PBEsol": 2.022, "RPBE": 2.024}, "C#1–H#2": {"r²SCAN": 1.249, "HSE06": 1.263, "PBEsol": 1.243, "RPBE": 1.237}}, "host_crystal": {"primitive_cell_Å": ["1.8049 -1.8049 0.0000", "-1.8049 0.0000 -1.8049", "1.8049 1.8049 0.0000"], "supercell_matrices": {"216 sites": [[-3, 0, 3], [-3, 0, -3], [-3, -6, -3]], "96 sites": [[2, -2, 0], [4, 3, 3], [-2, 1, 3]]}}, "run_times": ["r²SCAN relaxation, force constants and local modes, in VASP, in the small cell (97 atoms): 2,090 s on 16 vCPUs (AMD EPYC).", "r²SCAN relaxation, force constants and local modes, in VASP, in the main cell (217 atoms): 5,933 s on 32 vCPUs (Intel Xeon).", "r²SCAN relaxation and displacements, in VASP, in the small cell (97 atoms): 784 s on 16 vCPUs (AMD EPYC).", "HSE06 relaxation and displacements, in VASP, in the small cell (97 atoms): 1,046 s on 32 vCPUs (AMD EPYC).", "PBEsol relaxation and displacements, in VASP, in the small cell (97 atoms): 327 s on 16 vCPUs (AMD EPYC).", "RPBE relaxation and displacements, in VASP, in the small cell (97 atoms): 233 s on 16 vCPUs (AMD EPYC).", "r²SCAN single point at another spin, in VASP, in the small cell (97 atoms): 72 s on 16 vCPUs (AMD EPYC)."]}